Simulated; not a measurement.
{"title": "N dissolved in Zr, between its sites and at its vacancies", "series": ["Light impurities in Zr, at vacancies", "Light impurities in Zr, between the sites", "N in elemental metals, at vacancies", "N in elemental metals, between the sites"], "method": "Plane-wave PAW DFT in VASP 6.6.1, in a neutral periodic cell of the ideal crystal, of fixed size, with no spin–orbit coupling. The supercells have no spin, though PBEsol tested the guest's main structures for a moment. The learned potentials PET-MAD-S 1.6 and PET-OMat-S 1.0 proposed structures and shaped the optimiser's steps, and give none of the values. r²SCAN relaxed them with quicker settings: a coarse 2×2×2 k-mesh, a smearing of 0.2 eV, a cutoff of 400 eV, and softer PAW datasets, some with fewer semicore shells. Those also gave the guest's force constants, by central differences with the host held still. Its final energies are single points at 500 eV, with the recommended or harder datasets, on a 5×5×4 mesh in the coarse mesh's density (Harris's energy), extrapolated from a smearing of 0.1 eV to none. For those each structure was given any symmetry that it had within 0.1 Å, and stretched to those datasets' lattice, which was relaxed at 800 eV. r²SCAN+rVV10, PBEsol and RPBE gave single points at those structures on the coarse mesh, stretched to each one's own lattice (for r²SCAN+rVV10 only to first order, by the pressure), and take r²SCAN's correction for the mesh and its force constants. Each relaxed its own gases and elements.", "search": "Each potential relaxed the guest from starts all over the crystal and within 2.8 Å of each vacancy, and shook the lowest forms. r²SCAN screened the unlike low ones by single points, and relaxed the likeliest. A lower form can be missed, and the guest meets no other defect or guest. Twenty random cases were searched again, harder and from another seed but with the same potentials. They gave no lower interstitial, and one trap that was 0.04 eV lower. ", "definitions": "A solution energy is that of putting one guest atom in the crystal, in the lowest form found, and is positive where that costs energy. It's static unless it has the zero-point energies, of the guest and the gas alone. At a vacancy the guest may take the empty site or lie beside it, and the removed atom joins the host. A binding energy is that gained when an interstitial guest meets a vacancy that is already there. A solubility is the guests per host atom in equilibrium with 1 bar of each named gas, for an ideal gas and guests that don't meet. Above about −2 it only says how far the guest's activity must fall for the solution to be dilute, and any compound that the guest forms with the host would cap it. Values at a temperature count the guest's own harmonic vibrations and its equivalent places, but not the host's vibrations, expansion, melting or changes of phase, which can be worth a decade or two. A relaxation volume is the defect's swelling of the crystal at a fixed shape: the rise in the cell's pressure times its volume, over the bulk modulus for an even scaling of the perfect crystal. A free crystal's can differ much where the crystal is anisotropic or its atoms shift under pressure, and a small one even in sign. The strain energy is roughly what the even swelling would release, and hasn't been taken off.", "known_errors": "The main method was set against measurements of B, C, N or O in metals, few of which are the metals of chips: 4 heats of solution were off by 35% on average (0.32 eV, at worst 0.76, and 1 too high), and their changes between hosts by 29%, with the right sign in 3 of the 3 large ones; 3 heats of solution under −2 eV were off by 3% on average (0.18 eV, at worst 0.25, and 2 too high), and their changes between hosts by 15%, with the right sign in 2 of the 2 large ones; 3 solubilities were off by 1.6 decades on average (at worst 1.6, and 1 too high). That missed our marks for the heats of solution. Any other quantity here is unchecked. In tests, a still finer mesh moved solution and binding energies by up to 0.07 eV (6%) in eight cases, harder datasets at 600 eV by up to 0.04 eV (1%) in six, and a self-consistent density moved five solution energies by up to 0.03 eV (1%). Seventeen metals' vacancies were within 3% of a second program's. The fine mesh's own correction can be 0.6 eV (20 to 60%), so the other methods, which borrow it, aren't wholly independent. The cell's size wasn't tested. Relaxation volumes come from the coarse mesh, and were up to 12% off for five interstitials, and probably about 20% for copper's vacancy, though one doubtful test gave 50%.", "host": {"name": "Zr", "structure": "hexagonal close-packed", "space_group": "P6_3/mmc (194)", "r²SCAN lattice constants, Å": [3.245, 3.245, 5.156], "r²SCAN bulk modulus, under a uniform stretch with no relaxation, GPa": 96, "supercell": "96 sites, about 13 Å or more from their images"}, "forms": {"as an interstitial": {"solution energy, eV": {"from N₂ gas": {"static": {"r²SCAN": -4.15, "r²SCAN+rVV10": -4.29, "PBEsol": -4.05, "RPBE": -3.34}, "with zero-point energies": {"r²SCAN": -4.14, "r²SCAN+rVV10": -4.28, "PBEsol": -4.03, "RPBE": -3.32}}, "from NH₃, leaving H₂": {"static": {"r²SCAN": -3.16, "r²SCAN+rVV10": -3.29, "PBEsol": -2.82, "RPBE": -2.52}, "with zero-point energies": {"r²SCAN": -3.59, "r²SCAN+rVV10": -3.72, "PBEsol": -3.24, "RPBE": -2.94}}}, "agreement": "r²SCAN, r²SCAN+rVV10, PBEsol and RPBE put the static solution energy from N₂ gas from -4.29 to -3.34 eV, a spread of 23% of r²SCAN's value.", "log₁₀ of the solubility in this form": {"under N₂": {"100 °C": {"r²SCAN": 51.7, "r²SCAN+rVV10": 53.6, "PBEsol": 50.3, "RPBE": 40.7}, "400 °C": {"r²SCAN": 26.7, "r²SCAN+rVV10": 27.7, "PBEsol": 25.9, "RPBE": 20.6}, "800 °C": {"r²SCAN": 15.2, "r²SCAN+rVV10": 15.8, "PBEsol": 14.7, "RPBE": 11.4}}, "under NH₃ and H₂": {"100 °C": {"r²SCAN": 48.5, "r²SCAN+rVV10": 50.2, "PBEsol": 43.7, "RPBE": 39.6}, "400 °C": {"r²SCAN": 27.5, "r²SCAN+rVV10": 28.4, "PBEsol": 24.8, "RPBE": 22.6}, "800 °C": {"r²SCAN": 17.9, "r²SCAN+rVV10": 18.5, "PBEsol": 16.3, "RPBE": 14.8}}}, "r²SCAN's lowest form": {"form": "The guest lies 2.27 Å from the nearest site, which is one of Zr.", "guest's nearest atoms' distances, Å": {"Zr": [2.25, 2.25, 2.25, 2.25, 2.25, 2.25]}, "guest's Bader charge, e": -1.94, "guest's Bader volume, Å³": 11.7, "quanta of the guest's vibrations, meV": [58, 60, 60], "relaxation volume, Å³": 4.2, "strain energy of the fixed cell, eV": 0.0, "atoms around the guest (x y z from it, Å)": "Zr 0.00 1.84 -1.28; Zr -1.60 -0.92 -1.28; Zr 1.60 -0.92 -1.28; Zr -1.60 0.92 1.28; Zr 1.60 0.92 1.28; Zr 0.00 -1.84 1.28; Zr -3.26 1.88 -1.31; Zr 3.26 1.88 -1.31"}}, "at a vacancy": {"lone vacancy's formation energy, eV": {"r²SCAN": 2.3, "r²SCAN+rVV10": 2.39, "PBEsol": 2.18, "RPBE": 2.04}, "solution energy, with the making of the vacancy, eV": {"from N₂ gas": {"static": {"r²SCAN": -1.33, "r²SCAN+rVV10": -1.35, "PBEsol": -1.32, "RPBE": -0.85}, "with zero-point energies": {"r²SCAN": -1.32, "r²SCAN+rVV10": -1.34, "PBEsol": -1.31, "RPBE": -0.84}}, "from NH₃, leaving H₂": {"static": {"r²SCAN": -0.33, "r²SCAN+rVV10": -0.35, "PBEsol": -0.09, "RPBE": -0.03}, "with zero-point energies": {"r²SCAN": -0.77, "r²SCAN+rVV10": -0.79, "PBEsol": -0.52, "RPBE": -0.45}}}, "binding energy, eV": {"static": {"r²SCAN": -0.53, "r²SCAN+rVV10": -0.55, "PBEsol": -0.55, "RPBE": -0.45}, "with zero-point energies": {"r²SCAN": -0.52, "r²SCAN+rVV10": -0.54, "PBEsol": -0.54, "RPBE": -0.44}}, "agreement": "r²SCAN, r²SCAN+rVV10, PBEsol and RPBE put the static binding energy from -0.55 to -0.45 eV, a spread of 19% of r²SCAN's value.", "note": "The guest is hardly bound, or repelled, at the places tried near that vacancy, and one further off may bind it more.", "log₁₀ of the solubility in this form, with vacancies in equilibrium": {"under N₂": {"100 °C": {"r²SCAN": 14.5, "r²SCAN+rVV10": 14.7, "PBEsol": 14.3, "RPBE": 7.9}, "400 °C": {"r²SCAN": 6.4, "r²SCAN+rVV10": 6.6, "PBEsol": 6.4, "RPBE": 2.8}, "800 °C": {"r²SCAN": 2.8, "r²SCAN+rVV10": 2.9, "PBEsol": 2.8, "RPBE": 0.5}}, "under NH₃ and H₂": {"100 °C": {"r²SCAN": 11.2, "r²SCAN+rVV10": 11.4, "PBEsol": 7.8, "RPBE": 6.9}, "400 °C": {"r²SCAN": 7.2, "r²SCAN+rVV10": 7.3, "PBEsol": 5.3, "RPBE": 4.8}, "800 °C": {"r²SCAN": 5.5, "r²SCAN+rVV10": 5.6, "PBEsol": 4.3, "RPBE": 4.0}}}, "in r²SCAN": {"form": "The guest lies 2.17 Å from the nearest site, which is one of Zr. Site with no atom of its own within 0.7 Å: Zr (2.4 Å from the guest).", "guest's nearest atoms' distances, Å": {"Zr": [2.19, 2.19, 2.2, 2.22, 2.22]}, "guest's Bader charge, e": -1.84, "guest's Bader volume, Å³": 13.7, "quanta of the guest's vibrations, meV": [48, 58, 59], "relaxation volume, Å³": -3.9, "strain energy of the fixed cell, eV": 0.0, "atoms around the guest (x y z from it, Å)": "Zr -0.10 -1.87 -1.13; Zr -1.67 0.85 -1.13; Zr 1.57 0.90 -1.26; Zr 1.46 -0.95 1.36; Zr -0.09 1.74 1.36; Zr 3.17 1.83 1.39; Zr 3.19 -1.92 -1.23; Zr -0.07 3.72 -1.23"}}}, "run_times": ["a perfect crystal, relaxed in r²SCAN in VASP, 3 runs (2 atoms): 58 to 210 s each on 32 vCPUs (AMD EPYC, Intel Xeon).", "a perfect crystal, relaxed in PBEsol in VASP, 2 runs (2 atoms): 96 to 105 s each on 32 vCPUs (AMD EPYC).", "a perfect crystal, relaxed in RPBE in VASP, 2 runs (2 atoms): 82 to 94 s each on 32 vCPUs (AMD EPYC).", "a perfect crystal, relaxed in r²SCAN+rVV10 in VASP, 2 runs (2 atoms): 216 to 293 s each on 32 vCPUs (AMD EPYC).", "a reference gas, relaxed in r²SCAN in VASP, with its vibrations, 3 runs (2 to 4 atoms): 197 to 542 s each on 16 vCPUs (AMD EPYC).", "a reference gas, relaxed in PBEsol in VASP, with its vibrations, 3 runs (2 to 4 atoms): 131 to 211 s each on 16 vCPUs (AMD EPYC).", "a reference gas, relaxed in RPBE in VASP, with its vibrations, 3 runs (2 to 4 atoms): 90 to 210 s each on 16 vCPUs (AMD EPYC).", "a reference gas, relaxed in r²SCAN+rVV10 in VASP, with its vibrations, 3 runs (2 to 4 atoms): 550 to 1,448 s each on 16 vCPUs (AMD EPYC).", "single points in r²SCAN and r²SCAN+rVV10 in VASP, with Bader charges by critic2, and r²SCAN's levels on the fine mesh, 5 runs (95 to 97 atoms): 4,194 to 9,218 s each on 32 vCPUs (AMD EPYC, Intel Xeon).", "a PBEsol single point in VASP, on the coarse mesh, 5 runs (95 to 97 atoms): 972 to 1,377 s each on 16 vCPUs (AMD EPYC).", "a RPBE single point in VASP, on the coarse mesh, 5 runs (95 to 97 atoms): 1,031 to 2,590 s each on 16 vCPUs (AMD EPYC, Intel Xeon).", "a search for forms and paths with the learned potential PET-MAD-S 1.6, which only proposes structures (97 atoms): 318 s on 8 vCPUs (Intel Xeon).", "a search for forms and paths with the learned potential PET-OMat-S 1.0, which only proposes structures (97 atoms): 255 s on 8 vCPUs (Intel Xeon).", "the choice of the next runs, with any further paths from the learned potential PET-MAD-S 1.6, 4 runs: 2 to 3 s each on 4 vCPUs (AMD EPYC, Intel Xeon).", "a r²SCAN single point in VASP, to screen a proposed structure, 14 runs (95 to 97 atoms): 985 to 2,384 s each on 16 vCPUs (AMD EPYC, Intel Xeon).", "a r²SCAN relaxation in VASP, with the guest's force constants, 2 runs (96 to 97 atoms): 5,532 to 6,089 s each on 32 vCPUs (AMD EPYC).", "a r²SCAN search for a saddle in VASP, with the guest's force constants and a descent to its ends (97 atoms): 12,287 s on 32 vCPUs (Intel Xeon).", "PBEsol single points in VASP, with and without spin, 3 runs (96 to 97 atoms): 3,447 to 4,836 s each on 16 vCPUs (AMD EPYC).", "a search for single sites' forms with the learned potential PET-MAD-S 1.6, which only proposes structures (95 atoms): 101 s on 4 vCPUs (AMD EPYC).", "a search for single sites' forms with the learned potential PET-OMat-S 1.0, which only proposes structures (95 atoms): 94 s on 4 vCPUs (AMD EPYC).", "a r²SCAN relaxation in VASP (95 atoms): 2,806 s on 32 vCPUs (Intel Xeon).", "a search for the guest's forms at a vacancy with the learned potential PET-MAD-S 1.6, which only proposes structures (96 atoms): 179 s on 8 vCPUs (AMD EPYC).", "a search for the guest's forms at a vacancy with the learned potential PET-OMat-S 1.0, which only proposes structures (96 atoms): 106 s on 8 vCPUs (AMD EPYC)."]}